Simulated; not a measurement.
{"formula": "FrScO2", "space_group": "Pna2_1", "property": "orbital make-up of the electronic states", "method": {"name": "r²SCAN, with Löwdin's projections of the states", "program": "our DFT code", "known_error": "In our tests on 61 crystals, our DFT code and VASP agreed within 0.05 eV on a centre and 1 point on a share nine times in ten, but another choice of orbitals often changes a share by 10 to 60% of itself, and typically moves a centre by 0.1 eV, or by 0.3 for an early metal's d and 0.7 for a metal's p."}, "notes": ["Our DFT code projects the states on free atoms' orbitals, made orthogonal by Löwdin's method, and our own script averages over energy, so counts and shares are approximate.", "A shell's centre is the mean energy of the middle 80% of its filled states, over all its element's atoms, and its marks are the means around their 10% and 90% points. Its count includes its share of the bonds, so a formally empty shell has one too.", "What a shell has below the lowest energy that is counted, as in the 2s bands of N, O and F, is left out, so its count can be short.", "Energies are from the valence-band top, and states are counted down to −12 eV. A shell may have gaps between its marks, so its centre is a mean and needn't be a level. Weight in a distant band can pull a mark far out, and the centre too.", "The shares of the highest filled and the lowest empty state are means over any states that are degenerate with them. Those within 0.3 eV can differ, since a flatter band nearby can outweigh that state.", "The d shell of Sc is wide enough to take in part of the neighbours' states, so its weight in the filled states can be too high.", "The values leave out spin–orbit coupling.", "The remaining notes are on the crystal's structure and ground state.", "Rough estimates, from structures that learned potentials relaxed, put some other structures of this formula higher, and DFT didn't calculate them.", "Nearly all the compounds of Fr from which the hull is built are copies of like elements' compounds, so a missing competing phase is likelier than usual.", "The gap in r²SCAN is typically 20 to 30% too narrow, by our tests."], "caution": "Some of these results are doubtful; see the notes after them.", "structure": {"cell": {"a": 6.353, "b": 8.659, "c": 6.358}, "sites": [["Fr", "4a", 0.061, 0.1217, 0], ["Sc", "4a", 0.0403, 0.6265, 0.0071], ["O", "4a", 0.0069, 0.533, 0.2889], ["O", "4a", 0.1668, 0.2028, 0.4794]], "relaxed_in": "r²SCAN", "starting_structure": "a guess, made by putting other elements into another crystal's structure, with its cell estimated from like compounds, by learned potentials and a fit to DFT's volumes"}, "values": {"filled_shells": {"Sc 3d": {"electrons_per_atom": 1.3, "centre_eV": -1.41, "lower_mark_eV": -2.2, "upper_mark_eV": -0.8}, "O 2p": {"electrons_per_atom": 5.1, "centre_eV": -1.07, "lower_mark_eV": -1.7, "upper_mark_eV": -0.3}}, "shares_within_0.3_eV_of_the_valence_band_top_percent": {"O 2p": 95, "Sc 3d": 2, "the rest": 3}, "shares_within_0.3_eV_of_the_conduction_band_bottom_percent": {"O 2p": 2, "the rest": 98}, "shares_of_the_highest_filled_state_percent": {"O 2p": 98, "the rest": 2}, "shares_of_the_lowest_empty_state_percent": {"the rest": 100}}, "ground_state": {"method": "r²SCAN", "program": "our DFT code", "energy_above_hull_meV_per_atom": 0, "magnetic_order": "none"}, "notes_on_the_results": {"notes": ["The rest of the states lies in shells that aren't named, such as most elements' outer s, or in no orbital, as between the atoms. At the conduction-band bottom it is so large that the named shells are a poor description. Most metals' empty p shells aren't projected on, so their neighbours' counts and shares take in part of that weight."]}, "run_times": {"this_property": ["Our DFT code, r²SCAN single point with density of states (16 atoms, 48 k-points, 567-point k-mesh for the density of states): 1.8 min on 16 vCPUs (Intel Xeon)."]}}